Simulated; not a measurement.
{"property": "nucleation of a metal on a surface: a small cluster, flat against heaped", "metal": "Au", "atoms": 2, "substrate": "Pt(111)", "series": ["Au clusters on Pt(111), by the number of atoms", "Clusters of 2 atoms on Pt(111), by the metal", "Clusters of 2 Au atoms, by the substrate"], "slab": "The slab was cut from the bulk crystal, and its lowest 32 atoms are held. Its cell has 64 atoms.", "method": "Plane-wave PAW DFT, with a dipole correction, a 3×3 k-mesh and 0.15 eV of Gaussian smearing, from which the energies are extrapolated to none. r²SCAN+rVV10 (cutoff 570 eV) chose the structures. RPBE (420 eV) and PBEsol (420 eV) relaxed those again wherever they give a value, with no wider search. Each of these has its own lattice constant. In the DFT code each final energy had a search for lower electronic states with collinear spins, which doesn't try every magnetic order. There is no spin–orbit, zero-point or thermal term, and no vibrations were calculated. The free atom is in each method's lowest state, which needn't be the real atom's.", "search": "The learned potentials PET-MAD-S v1.6.0 and PET-OMat-S v1.0.0 (with D3) relaxed 200 random, grown and altered starts, and any that split or came within 4.3 Å of its periodic image was dropped. r²SCAN+rVV10 at 450 eV on a 2×2 k-mesh shifted off Γ began to relax 10 of their low structures, and went on with 6, of which 2 had the full settings. A potential also chose some of the relaxations' steps, but every structure here ends on DFT's own forces (at most 0.06 eV/Å, or 0.08 in the other relaxed methods).", "definitions": "A cluster is heaped if an atom sits on top of others, or stands over 1.2 Å above one and clearly further from the slab, so an upright one counts. Any other is called flat, and can be tilted, puckered or even three-dimensional. Either may be a saddle. One under which a bond of the slab has parted counts apart, as reacted. Reactions, alloying and defects weren't searched for. But for their difference, the energies are of the lower of flat and heaped, and a positive binding is a gain.", "known_errors": "This method missed our own marks against measurements. In r²SCAN+rVV10, dimers' binding on metals had a median error of 47% (0.09 eV; always guessing the measured median gives 34%), too strong in 6 of 14, with the right sign in 10 of 11 changes over 0.1 eV. Lone atoms' binding, nearly all on metals, had a median error of 26% (0.53 eV; always guessing the measured median gives 15%), too strong in 21 of 26, with the right sign in 48 of 62 changes over 0.1 eV. Whether the flat cluster of six is the lower gave the observed wetting in 50 of 59 pairs, and wrongly said 'wets' in 9 and 'does not wet' in 0, while guessing that metals alone are wetted gets 50. No nitride, silica or passivated face was among these. A search of twice the effort from another seed, on 25 random pairs of this sort, ended over 0.1 eV lower for 8 of 129 structures and as much higher for 1 (by at most 1.2 eV, or 11% of that one's binding against free atoms). It found 6 forms that the first hadn't, and missed 3. With a denser mesh (and a metal one layer thicker) or a wider sheet, the binding per atom of 12 clusters of four against free atoms moved by at most 0.09 eV (2%). Heaped less flat moved by at most 0.11 eV (10% of its mean size), but for one case whose new search missed the lowest heap, by 2.0 eV.", "doubts": ["Some of these results are doubtful; see the notes after them."], "energies_eV": {"heaped less flat, for the whole cluster (positive if flat is lower)": {"r²SCAN+rVV10": 1.58, "RPBE": 0.91, "PBEsol": 1.44}, "binding per atom, against lone adatoms": {"r²SCAN+rVV10": 0.08, "RPBE": 0.03, "PBEsol": 0.11}, "binding of the last atom, against a lone adatom": {"r²SCAN+rVV10": 0.17, "RPBE": 0.06, "PBEsol": 0.21}, "energy per atom over the bulk metal": {"r²SCAN+rVV10": 0.38, "RPBE": 0.11, "PBEsol": 0.4}, "binding per atom, against free atoms": {"r²SCAN+rVV10": 3.44, "RPBE": 2.34, "PBEsol": 3.33}}, "agreement_on_the_sign": {"heaped less flat, for the whole cluster (positive if flat is lower)": "all 3 methods agree", "binding per atom, against lone adatoms": "too close to tell, as a value is within 0.04 eV of zero"}, "structures_in_r²SCAN+rVV10": {"surface_cell_ang": [[11.1, 0.0], [5.55, 9.62]], "flat": {"shape": "a line", "raised_atoms": 0, "distances_between_neighbours_ang": [2.75], "each_atom's_nearest_in_the_slab_ang": ["Pt 2.67, Pt 2.69, Pt 2.71", "Pt 2.67, Pt 2.69, Pt 2.72"], "heights_over_the_clean_slab's_highest_atom_but_H_ang": [2.08, 2.08], "largest_move_of_a_slab_atom_but_H_ang": 0.11, "bader_charge_e": 0.01, "atoms'_Hirshfeld_moments_muB": [0.0, 0.0], "moment_of_the_cell_muB": 0.0, "work_function_eV": 5.24, "binding_within_the_cluster_lifted_off_and_frozen_eV": 2.15, "binding_of_that_frozen_cluster_to_the_slab_eV": 4.74, "distance_to_its_periodic_image_ang": 8.4, "atoms_from_its_middle_ang": ["Au -0.69 -1.19 0.00", "Au 0.69 1.19 0.00"], "nearest_slab_atoms_ang": ["Pt 0.73 -2.04 -2.10", "Pt 2.13 0.39 -2.10", "Pt 0.66 2.91 -2.06", "Pt -2.20 -2.03 -2.06", "Pt -0.82 0.47 -2.14"]}, "heaped": {"shape": "a line", "raised_atoms": 1, "distances_between_neighbours_ang": [2.49], "each_atom's_nearest_in_the_slab_ang": ["Pt 4.82", "Pt 2.66, Pt 2.66, Pt 2.66"], "heights_over_the_clean_slab's_highest_atom_but_H_ang": [4.56, 2.07], "largest_move_of_a_slab_atom_but_H_ang": 0.07, "bader_charge_e": -0.1, "atoms'_Hirshfeld_moments_muB": [0.0, 0.0], "moment_of_the_cell_muB": 0.0, "work_function_eV": 5.78, "binding_within_the_cluster_lifted_off_and_frozen_eV": 2.47, "binding_of_that_frozen_cluster_to_the_slab_eV": 2.84, "distance_to_its_periodic_image_ang": 11.1, "atoms_from_its_middle_ang": ["Au 0.09 0.04 1.24", "Au -0.09 -0.04 -1.24"], "nearest_slab_atoms_ang": ["Pt 1.35 -0.88 -3.32", "Pt -0.10 1.63 -3.32", "Pt -1.54 -0.87 -3.32"]}}, "lone_adatom": {"binding_against_the_free_atom_eV": {"r²SCAN+rVV10": 3.36, "RPBE": 2.31, "PBEsol": 3.22}, "in_r²SCAN+rVV10": {"each_atom's_nearest_in_the_slab_ang": ["Pt 2.65, Pt 2.65, Pt 2.65"], "heights_over_the_clean_slab's_highest_atom_but_H_ang": [2.03], "largest_move_of_a_slab_atom_but_H_ang": 0.1, "bader_charge_e": 0.02, "atoms'_Hirshfeld_moments_muB": [0.0], "moment_of_the_cell_muB": 0.0, "work_function_eV": 5.38}}, "free_atom's_unpaired_electrons": {"r²SCAN+rVV10": 1.0, "RPBE": 1.0, "PBEsol": 1.0}, "bulk_metal_cohesive_energy_eV": {"r²SCAN+rVV10": 3.82, "RPBE": 2.46, "PBEsol": 3.73}, "clean_slab_in_r²SCAN+rVV10": {"work_function_eV": 5.83}, "notes_on_the_results": {"doubts": ["The program questioned the state or energy of the lone adatom in r²SCAN+rVV10 (unconfirmed_nonmagnetic_state), the flat cluster in r²SCAN+rVV10 (unconfirmed_nonmagnetic_state), the heaped cluster in r²SCAN+rVV10 (unconfirmed_nonmagnetic_state) and the clean slab in r²SCAN+rVV10 (unconfirmed_nonmagnetic_state)."]}, "run_times": ["search for a cluster's structures on the learned potential PET-MAD-S v1.6.0, 2 runs (65 to 66 atoms): 138 to 344 s each on 8 vCPUs (AMD EPYC).", "search for a cluster's structures on the learned potential PET-OMat-S v1.0.0, 2 runs (65 to 66 atoms): 85 to 94 s each on 8 vCPUs (AMD EPYC, Intel Xeon).", "r²SCAN+rVV10 points of a first look at a cluster (first steps chosen on PET-MAD-S v1.6.0, corrected to them), in the DFT code, 6 runs (65 to 66 atoms): 101 to 239 s each on 8 vCPUs (AMD EPYC, AMD EPYC 9755, Intel Xeon).", "r²SCAN+rVV10 points of a first look at a cluster (first steps chosen on PET-OMat-S v1.0.0, corrected to them), in the DFT code, 6 runs (66 atoms): 92 to 271 s each on 8 vCPUs (AMD EPYC 9755, Intel Xeon).", "r²SCAN+rVV10 points that relax a cluster (first steps chosen on PET-OMat-S v1.0.0, corrected to them), in the DFT code, 4 runs (66 atoms): 74 to 283 s each on 8 vCPUs (AMD EPYC, AMD EPYC 9755, Intel Xeon).", "r²SCAN+rVV10 points that relax a cluster, with the search for lower states (first steps chosen on PET-OMat-S v1.0.0, corrected to them), in the DFT code, 2 runs (66 atoms): 2,898 to 3,288 s each on 16 vCPUs (Intel Xeon, Intel Xeon 6975P-C).", "RPBE points that relax a cluster, with the search for lower states (first steps chosen on PET-OMat-S v1.0.0, corrected to them), in the DFT code, 2 runs (66 atoms): 354 to 615 s each on 16 vCPUs (AMD EPYC, Intel Xeon).", "PBEsol points that relax a cluster, with the search for lower states (first steps chosen on PET-OMat-S v1.0.0, corrected to them), in the DFT code, 2 runs (66 atoms): 296 to 349 s each on 16 vCPUs (Intel Xeon).", "r²SCAN+rVV10 single points of a cluster lifted off its slab, with the search for lower states, in the DFT code, 2 runs (2 atoms): 84 to 111 s each on 8 vCPUs (AMD EPYC 9755, Intel Xeon).", "r²SCAN+rVV10 relaxation of a bulk metal in the DFT code, 2 runs (1 atoms): 10 to 11 s each on 8 vCPUs (AMD EPYC).", "r²SCAN+rVV10 relaxation of a clean slab (64 atoms): 1,305 s on 16 vCPUs (AMD EPYC).", "test of whether clusters break a slab's bonds, on the learned potential PET-MAD-S v1.6.0 (68 atoms): 122 s on 4 vCPUs (AMD EPYC).", "test of whether clusters break a slab's bonds, on the learned potential PET-OMat-S v1.0.0 (68 atoms): 86 s on 4 vCPUs (Intel Xeon).", "r²SCAN+rVV10 points that relax a cluster (first steps chosen on PET-MAD-S v1.6.0, corrected to them), in the DFT code (65 atoms): 58 s on 8 vCPUs (Intel Xeon).", "r²SCAN+rVV10 points that relax a cluster, with the search for lower states (first steps chosen on PET-MAD-S v1.6.0, corrected to them), in the DFT code (65 atoms): 2,948 s on 16 vCPUs (Intel Xeon 6975P-C).", "RPBE relaxation of a bulk metal in the DFT code, 2 runs (1 atoms): 7 to 8 s each on 8 vCPUs (AMD EPYC).", "RPBE relaxation of a clean slab, 2 runs (64 atoms): 14 to 230 s each on 16 vCPUs (AMD EPYC).", "RPBE points that relax a cluster, with the search for lower states (first steps chosen on PET-MAD-S v1.6.0, corrected to them), in the DFT code (65 atoms): 595 s on 16 vCPUs (Intel Xeon).", "PBEsol relaxation of a bulk metal in the DFT code, 2 runs (1 atoms): 7 s each on 8 vCPUs (AMD EPYC).", "PBEsol relaxation of a clean slab, 2 runs (64 atoms): 18 to 236 s each on 16 vCPUs (AMD EPYC).", "PBEsol points that relax a cluster, with the search for lower states (first steps chosen on PET-MAD-S v1.6.0, corrected to them), in the DFT code (65 atoms): 1,150 s on 16 vCPUs (Intel Xeon).", "r²SCAN+rVV10 single point of a clean slab, with the search for lower states, in the DFT code (64 atoms): 1,321 s on 16 vCPUs (AMD EPYC).", "r²SCAN+rVV10 states of a free atom in the DFT code (1 atoms): 41 s on 8 vCPUs (AMD EPYC).", "RPBE single point of a clean slab, with the search for lower states, in the DFT code (64 atoms): 271 s on 16 vCPUs (AMD EPYC).", "RPBE states of a free atom in the DFT code (1 atoms): 9 s on 8 vCPUs (AMD EPYC).", "PBEsol single point of a clean slab, with the search for lower states, in the DFT code (64 atoms): 246 s on 16 vCPUs (AMD EPYC).", "PBEsol states of a free atom in the DFT code (1 atoms): 10 s on 8 vCPUs (AMD EPYC)."]}